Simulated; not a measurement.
{"material": "Cmcm CrB(010) on Pna2₁ ZnCl₂(010)", "family": "metals on semiconductors and insulators", "design": {"substrate": "ZnCl2", "film": "CrB", "fit": 1}, "method": "One abrupt interface between two stoichiometric slabs in vacuum, at 0 K, with the film strained to the substrate. Indices are on the axes of each space group's standard setting. Each crystal was relaxed beforehand in r²SCAN+rVV10 in VASP. The learned potential PET-MAD ranked its faces and endings, and with D3 chose the arrangement, and but for magnetic metals and some other magnets set the film's thinning and inner displacements and each slab's far face, which DFT holds as they are. r²SCAN+rVV10 in our DFT code (PAW, 480 eV, dipole correction) relaxed up to 6 Å on each side of the interface, and the same atoms of each slab alone, for up to three pairs of endings. The values are those of the pair with the highest work of separation less the cost of its two cuts, which is the potential's less what the bare slabs gain in DFT. Band edges are those of the unstrained bulk crystals in HSE06, plus any spin–orbit shift from r²SCAN in VASP, lined up by the atoms' potentials in each slab's middle, and followed to the interface along any field there.", "check_against_measurements": {"summary": "The barriers were compared with published measurements on 249 pairs, whatever face was measured and with a pair's two barriers related by its measured gap, and were 0.45 eV off for electrons and 0.53 for holes (root mean square), with the largest misses on wide gaps. Their differences between two substrates under one metal beat predicting none, though for electrons only narrowly without the gaps of over 5 eV, but those between two metals on one substrate didn't: they were 0.44 eV off against 0.38, though 70% of those measured at 0.2 eV or more had the right sign. The works were compared with those of 62 pairs, mostly from liquid drops on ceramics or glass and then raised by 28% (the median by which the solid metals' calculated surface energies exceed their liquids' measured surface tensions), and were 0.76 J/m² too high on average, most of all on nitrides, SiC and diamond, and their differences were worse than predicting none (1.04 against 0.54 J/m²). The dipole is unchecked. Where two metals' barriers were calculated to differ by 0.65 eV or more, the measured difference was typically a third of that, so a ranking of metals is the calculation's, and may not hold in real contacts. The 25 electron barriers that were calculated at 0.6 eV or less, with 1.5 eV or more for holes, were 0.5 eV too low on average. About a fifth of the library was added after this comparison: most of its magnets, ordered alloys and semimetals, every crystal of over 24 atoms, and those with Pr, Nd or a noble gas. Eleven electron barriers with those metals, seven of them Cr's, were then 0.77 eV off, or 0.43 without Cr on BN, which was 2.2 eV too low. Three more were stopped unfinished.", "properties": {"electron barrier": {"bar": "missed, with an error in a change of substrate of 0.63 eV, against a bar of 0.40 and 1.31 for predicting no change", "least_change_taken_as_resolved": "0.65 eV"}, "hole barrier": {"bar": "missed, with an error in a change of substrate of 0.80 eV, against a bar of 0.40 and 1.71 for predicting no change", "least_change_taken_as_resolved": "0.8 eV"}}, "failed": {"a barrier's change between two metals on one substrate": "an error of 0.44 eV, against a bar of 0.40 and 0.38 for predicting no change", "work of separation": "an error in a change of 1.04 J/m², against a bar of 0.45 and 0.54 for predicting no change"}}, "known_limit": "Against measurements of liquid metals on crystals with a gap, this method's works of separation did worse than predicting no change. They are those of ideal, clean faces, and can be many times the measured ones, above all on diamond, SiC and nitrides.", "warnings": ["Nothing tests how far the two crystals would react in time, or whether this interface could be grown. Other faces, endings or oxygen contents can give very different values."], "caution": "Some of these results are doubtful; see the notes after them.", "substrate": {"formula": "ZnCl2", "space_group": "Pna2_1", "lattice_lengths_A": [6.367, 7.531, 6.056], "face": "(010)", "cells_in_the_ending": 1, "outer_planes_before_relaxing": "ZnCl₂, ZnCl₂ at 1.9 Å", "on_the_relaxed_bare_face": "each element's outermost atom lies at a depth of 0.0 Å for Cl and 1.5 Å for Zn", "hse06_gap_eV": 5.57, "r2scan_rvv10_gap_without_spin_orbit_coupling_eV": 4.61, "spin_orbit_coupling_included": true, "bare_ionisation_energy_eV": 9.46, "bare_electron_affinity_eV": 3.89}, "film": {"formula": "CrB", "space_group": "Cmcm", "lattice_lengths_A": [2.905, 7.79, 2.899], "face": "(010)", "cells_in_the_ending": 1, "outer_planes_before_relaxing": "Cr, B at 0.6 Å, B at 1.6 Å, Cr at 2.3 Å", "on_the_relaxed_bare_face": "each element's outermost atom lies at a depth of 0.0 Å for Cr and 0.4 Å for B", "note": "The lattice lengths are the unstrained crystal's, and the bare levels the strained film's.", "bare_work_function_eV": 4.22}, "fit": "9 cells of CrB(010) on 2 of ZnCl₂(010), with [001] along [101], in 77.1 Å² and 168 atoms; the film is strained by +3.5% and −1.6% in the plane and −0.2% along its normal", "values": {"electron_barrier_eV": 1.62, "hole_barrier_eV": 3.95, "work_of_separation_J_per_m2": 1.37, "shortest_distance_across_A": 2.17, "interface_dipole_eV": -1.3}, "standard_errors": {"work_of_separation_J_per_m2": 0.01, "electron_barrier_eV": 0.01, "hole_barrier_eV": 0.01, "interface_dipole_eV": 0.2}, "definitions": {"electron_barrier_eV": "The substrate's conduction edge less the Fermi level.", "hole_barrier_eV": "The Fermi level less the substrate's valence edge.", "work_of_separation_J_per_m2": "The energy to part the interface into two relaxed slabs, with the film still strained.", "shortest_distance_across_A": "The shortest distance between an atom of the substrate and one of the film.", "interface_dipole_eV": "How far joining raises the film's levels against the substrate's, from where a common vacuum level puts them.", "standard_errors": "Rough allowances for tied endings, a field in a slab, charge in r²SCAN's bands or a semimetal's gap on the k-mesh. They aren't statistical, and leave out the method's own error."}, "search": ["the learned potential PET-MAD, with D3's dispersion, relaxed 64 placings of 4 pairs of endings, and has a work of separation of 1.52 J/m² for this one", "ZnCl₂ ends, before relaxing and in one cell of its face, in ZnCl₂, ZnCl₂ at 1.9 Å", "CrB ends, before relaxing and in one cell of its face, in Cr, B at 0.6 Å, B at 1.6 Å, Cr at 2.3 Å"], "other_endings": ["in the same DFT with ZnCl₂ ending in another arrangement of the same planes, which ranks 0.00 J/m² behind: electron barrier 1.60 eV, hole barrier 3.96 eV, dipole −0.89 eV and work of separation 1.35 J/m², with a bare ionisation energy of 9.07 eV for ZnCl₂ and B–Zn nearest across (its joined cell's furthest atom, of Zn, moved 1.64 Å; less sure, for a rearranged joined cell and the start of a reaction or of mixing)", "in the same DFT with ZnCl₂ ending in another arrangement of the same planes and CrB ending in B, Cr at 0.6 Å, Cr at 2.3 Å, B at 2.9 Å, which ranks 0.73 J/m² behind: electron barrier 2.39 eV, hole barrier 3.18 eV, dipole −0.86 eV and work of separation 0.53 J/m², with a bare ionisation energy of 9.07 eV for ZnCl₂, a bare work function of 5.04 eV for CrB and B–Cl nearest across (its joined cell's furthest atom, of Zn, moved 1.06 Å; less sure, for the start of a reaction or of mixing)", "another pair of endings ties with the first, in this ranking or in the potential's alone, so its values could have come first"], "bonding": "shortest distance across 2.17 Å (B–Zn, the film's atom first); contacts within 1.17 times their covalent radii and 0.7 Å of both atoms' shortest: B–Zn 2.6 per nm² at 2.17–2.19 Å, Cr–Cl 9.1 per nm² at 2.33–2.51 Å, Cr–Zn 10.4 per nm² at 2.58–2.86 Å", "structure": {"cell_A": [[6.056, 6.367, 0.0], [-6.056, 6.367, 0.0], [0.0, 0.0, 43.2]], "symbols": "Zn Cl Cl Cl Cl Zn Zn Cl Cl Cl Cl Zn Zn Cl Cl Cl Cl Zn Zn Cl Cl Cl Cl Zn Zn Cl Cl Cl Cl Zn Zn Cl Cl Cl Cl Zn Zn Cl Cl Cl Cl Zn Zn Cl Cl Cl Cl Zn Zn Cl Cl Cl Cl Zn Zn Cl Cl Cl Cl Zn Cr B B Cr Cr B B Cr Cr B B Cr Cr B B Cr Cr B B Cr Cr B B Cr Cr B B Cr Cr B B Cr Cr B B Cr Cr B B Cr Cr B B Cr Cr B B Cr Cr B B Cr Cr B B Cr Cr B B Cr Cr B B Cr Cr B B Cr Cr B B Cr Cr B B Cr Cr B B Cr Cr B B Cr Cr B B Cr Cr B B Cr Cr B B Cr Cr B B Cr Cr B B Cr Cr B B Cr", "substrate_atoms": 60, "positions_from_the_learned_potential_A": [[2.58, 3.92, 7.79], [0.79, 3.21, 6.95], [3.71, 5.82, 7.47], [-2.23, 9.09, 9.26], [-5.29, 6.77, 9.33], [-3.01, 6.98, 9.32], [0.0, 12.2, 11.25], [3.79, 5.94, 11.22], [0.75, 3.69, 11.27], [-5.3, 6.88, 13.13], [-2.28, 9.09, 13.13], [-0.01, 9.01, 13.15], [3.02, 3.72, 15.03], [0.74, 3.65, 15.04], [3.78, 5.86, 15.05], [-2.27, 9.04, 16.89], [-5.31, 6.83, 16.9], [-3.04, 6.91, 16.91], [-0.01, 12.2, 18.79], [3.77, 5.9, 18.8], [0.75, 3.69, 18.81], [-5.36, 6.89, 20.69], [-2.27, 8.93, 20.62], [0.03, 9.0, 20.66], [2.93, 3.72, 22.29], [0.69, 3.65, 22.55], [3.73, 5.78, 22.59], [-2.6, 9.12, 24.47], [-4.95, 6.87, 24.58], [-1.79, 5.97, 24.82], [-3.48, 3.92, 7.79], [0.79, 9.58, 6.95], [-2.35, 5.82, 7.47], [-2.23, 2.72, 9.26], [0.76, 6.77, 9.33], [3.04, 6.98, 9.32], [0.0, 5.83, 11.25], [-2.27, 5.94, 11.22], [0.75, 10.05, 11.27], [0.75, 6.88, 13.13], [-2.28, 2.72, 13.13], [-0.01, 2.64, 13.15], [-3.04, 3.72, 15.03], [0.74, 10.02, 15.04], [-2.27, 5.86, 15.05], [-2.27, 2.67, 16.89], [0.74, 6.83, 16.9], [3.02, 6.91, 16.91], [-0.01, 5.83, 18.79], [-2.28, 5.9, 18.8], [0.75, 10.06, 18.81], [0.77, 6.88, 20.67], [-2.36, 2.7, 20.71], [-0.09, 2.64, 20.63], [-3.12, 3.9, 22.47], [0.68, 10.14, 22.55], [-2.13, 5.92, 22.58], [-2.33, 2.76, 24.38], [0.96, 7.12, 24.35], [2.84, 5.79, 24.71], [-0.66, 9.16, 36.25], [1.36, 9.16, 35.82], [0.34, 8.1, 34.75], [2.36, 8.1, 34.1], [0.34, 8.1, 32.5], [2.36, 8.1, 31.88], [1.35, 7.04, 30.87], [1.36, 9.15, 30.25], [-0.65, 9.14, 28.66], [1.39, 9.13, 27.97], [0.34, 8.12, 26.98], [2.36, 8.11, 26.28], [3.37, 4.92, 36.25], [-0.66, 11.28, 35.82], [-1.67, 10.22, 34.75], [0.34, 10.22, 34.1], [-1.67, 10.22, 32.5], [0.35, 10.22, 31.88], [-0.66, 9.16, 30.87], [-0.66, 11.28, 30.28], [3.34, 4.93, 28.64], [-0.66, 11.27, 28.11], [-1.65, 10.24, 27.06], [0.33, 10.25, 26.53], [1.36, 7.04, 36.25], [3.37, 7.04, 35.82], [2.36, 5.98, 34.75], [4.38, 5.98, 34.1], [2.36, 5.98, 32.5], [4.38, 5.98, 31.88], [3.37, 4.92, 30.87], [3.37, 7.04, 30.25], [1.35, 7.03, 28.62], [3.34, 7.07, 27.97], [2.38, 5.97, 26.96], [4.44, 5.96, 26.56], [-2.68, 7.04, 36.25], [-0.66, 7.04, 35.82], [-1.67, 5.98, 34.75], [0.34, 5.98, 34.1], [-1.67, 5.98, 32.5], [0.35, 5.98, 31.88], [-0.66, 4.92, 30.87], [-0.66, 7.03, 30.24], [-2.67, 7.02, 28.64], [-0.66, 7.03, 27.96], [-1.69, 5.98, 26.95], [0.36, 6.02, 26.38], [1.36, 2.79, 36.25], [-2.68, 9.16, 35.82], [-3.69, 8.1, 34.75], [-1.68, 8.1, 34.1], [-3.69, 8.1, 32.5], [-1.67, 8.1, 31.88], [-2.68, 7.04, 30.87], [-2.68, 9.16, 30.26], [1.34, 2.83, 28.63], [-2.68, 9.17, 28.05], [-3.7, 8.1, 27.08], [-1.71, 8.16, 26.45], [-0.66, 4.92, 36.25], [1.36, 4.92, 35.82], [0.34, 3.85, 34.75], [2.36, 3.86, 34.1], [0.34, 3.86, 32.5], [2.36, 3.86, 31.88], [1.35, 2.79, 30.87], [1.35, 4.92, 30.24], [-0.66, 4.91, 28.6], [1.35, 4.91, 27.92], [0.36, 3.83, 26.87], [2.45, 3.8, 26.4], [1.36, 11.28, 36.25], [-2.68, 4.92, 35.82], [2.36, 10.22, 34.75], [-1.68, 3.86, 34.1], [2.36, 10.22, 32.5], [-1.67, 3.86, 31.88], [3.37, 9.16, 30.87], [-2.68, 4.91, 30.24], [1.38, 11.26, 28.67], [-2.68, 4.91, 27.95], [2.34, 10.24, 26.96], [-1.71, 3.82, 26.39], [5.39, 7.04, 36.25], [-4.7, 7.04, 35.82], [0.34, 12.34, 34.75], [-3.69, 5.98, 34.1], [0.34, 12.35, 32.5], [-3.69, 5.98, 31.88], [1.35, 11.28, 30.87], [-4.7, 7.04, 30.27], [5.37, 7.07, 28.67], [-4.7, 7.03, 28.08], [0.34, 12.31, 27.12], [-3.78, 6.02, 26.46], [3.37, 9.16, 36.25], [-0.66, 2.79, 35.82], [4.38, 8.1, 34.75], [0.34, 1.73, 34.1], [4.38, 8.1, 32.5], [0.35, 1.73, 31.88], [5.39, 7.04, 30.87], [-0.67, 2.81, 30.24], [3.38, 9.17, 28.63], [-0.66, 2.81, 27.95], [4.39, 8.08, 26.99], [0.38, 1.63, 26.47]], "relaxed_positions_A": [[2.58, 3.92, 7.79], [0.79, 3.21, 6.95], [3.71, 5.82, 7.47], [-2.23, 9.09, 9.26], [-5.29, 6.77, 9.33], [-3.01, 6.98, 9.32], [0.0, 12.2, 11.25], [3.79, 5.94, 11.22], [0.75, 3.69, 11.27], [-5.3, 6.88, 13.13], [-2.28, 9.09, 13.13], [-0.01, 9.01, 13.15], [3.02, 3.72, 15.03], [0.74, 3.65, 15.04], [3.78, 5.86, 15.05], [-2.27, 9.04, 16.89], [-5.31, 6.83, 16.9], [-3.04, 6.91, 16.91], [-0.01, 12.2, 18.79], [3.77, 5.9, 18.8], [0.75, 3.69, 18.81], [-5.37, 6.87, 20.67], [-2.31, 9.05, 20.62], [-0.03, 9.02, 20.68], [2.94, 3.78, 22.4], [0.67, 3.62, 22.51], [3.68, 5.87, 22.76], [-2.55, 9.13, 24.41], [-5.02, 6.94, 24.54], [-1.76, 5.92, 24.76], [-3.48, 3.92, 7.79], [0.79, 9.58, 6.95], [-2.35, 5.82, 7.47], [-2.23, 2.72, 9.26], [0.76, 6.77, 9.33], [3.04, 6.98, 9.32], [0.0, 5.83, 11.25], [-2.27, 5.94, 11.22], [0.75, 10.05, 11.27], [0.75, 6.88, 13.13], [-2.28, 2.72, 13.13], [-0.01, 2.64, 13.15], [-3.04, 3.72, 15.03], [0.74, 10.02, 15.04], [-2.27, 5.86, 15.05], [-2.27, 2.67, 16.89], [0.74, 6.83, 16.9], [3.02, 6.91, 16.91], [-0.01, 5.83, 18.79], [-2.28, 5.9, 18.8], [0.75, 10.06, 18.81], [0.76, 6.9, 20.63], [-2.38, 2.68, 20.68], [-0.11, 2.63, 20.64], [-3.18, 3.79, 22.51], [0.61, 10.05, 22.6], [-2.38, 5.87, 22.54], [-2.41, 2.67, 24.37], [0.49, 6.65, 23.99], [2.59, 5.93, 24.81], [-0.57, 9.2, 36.27], [1.45, 9.2, 35.84], [0.44, 8.14, 34.76], [2.45, 8.14, 34.12], [0.44, 8.15, 32.52], [2.46, 8.14, 31.9], [1.45, 7.08, 30.89], [1.45, 9.2, 30.26], [-0.56, 9.18, 28.66], [1.46, 9.2, 27.99], [0.45, 8.16, 26.95], [2.5, 8.2, 26.45], [3.47, 4.96, 36.27], [-0.57, 11.33, 35.84], [-1.58, 10.27, 34.76], [0.44, 10.27, 34.12], [-1.58, 10.27, 32.52], [0.44, 10.27, 31.9], [-0.57, 9.21, 30.89], [-0.57, 11.32, 30.28], [3.44, 4.96, 28.65], [-0.58, 11.31, 28.07], [-1.58, 10.29, 27.03], [0.42, 10.28, 26.54], [1.45, 7.08, 36.27], [3.47, 7.08, 35.84], [2.46, 6.02, 34.76], [4.47, 6.02, 34.12], [2.46, 6.02, 32.52], [4.48, 6.02, 31.9], [3.47, 4.96, 30.89], [3.46, 7.08, 30.26], [1.44, 7.07, 28.63], [3.46, 7.09, 27.99], [2.47, 6.03, 26.97], [4.54, 6.03, 26.51], [-2.59, 7.08, 36.27], [-0.57, 7.08, 35.84], [-1.58, 6.02, 34.76], [0.44, 6.02, 34.12], [-1.58, 6.02, 32.52], [0.44, 6.02, 31.9], [-0.57, 4.96, 30.89], [-0.57, 7.07, 30.25], [-2.57, 7.06, 28.65], [-0.57, 7.08, 27.95], [-1.61, 6.03, 26.94], [0.44, 6.06, 26.39], [1.45, 2.84, 36.27], [-2.59, 9.2, 35.84], [-3.6, 8.14, 34.76], [-1.58, 8.14, 34.12], [-3.6, 8.15, 32.52], [-1.58, 8.14, 31.9], [-2.59, 7.08, 30.89], [-2.59, 9.21, 30.26], [1.43, 2.88, 28.65], [-2.59, 9.21, 28.02], [-3.6, 8.14, 27.07], [-1.61, 8.21, 26.47], [-0.57, 4.96, 36.27], [1.45, 4.96, 35.84], [0.44, 3.9, 34.76], [2.45, 3.9, 34.12], [0.44, 3.9, 32.52], [2.46, 3.9, 31.9], [1.45, 2.84, 30.89], [1.45, 4.96, 30.24], [-0.57, 4.96, 28.62], [1.43, 4.96, 27.92], [0.44, 3.88, 26.9], [2.5, 3.84, 26.41], [1.45, 11.33, 36.27], [-2.59, 4.96, 35.84], [2.46, 10.27, 34.76], [-1.58, 3.9, 34.12], [2.46, 10.27, 32.52], [-1.58, 3.9, 31.9], [3.47, 9.21, 30.89], [-2.58, 4.96, 30.25], [1.47, 11.31, 28.68], [-2.58, 4.96, 27.95], [2.44, 10.31, 26.97], [-1.62, 3.83, 26.39], [5.49, 7.08, 36.27], [-4.61, 7.08, 35.84], [0.44, 12.39, 34.76], [-3.6, 6.02, 34.12], [0.44, 12.39, 32.52], [-3.6, 6.02, 31.9], [1.45, 11.33, 30.89], [-4.61, 7.09, 30.27], [5.47, 7.1, 28.68], [-4.61, 7.08, 28.06], [0.43, 12.36, 27.11], [-3.69, 6.07, 26.46], [3.47, 9.2, 36.27], [-0.57, 2.84, 35.84], [4.47, 8.14, 34.76], [0.44, 1.78, 34.12], [4.47, 8.15, 32.52], [0.44, 1.78, 31.9], [5.48, 7.08, 30.89], [-0.57, 2.85, 30.25], [3.47, 9.22, 28.64], [-0.56, 2.85, 27.97], [4.51, 8.12, 27.02], [0.46, 1.69, 26.5]], "largest_force_eV_per_A": 0.104}, "notes_on_the_results": {"warnings": ["The joined cell has rearranged, moving an atom of Zn in ZnCl₂ by 1.6 Å, and another search could end elsewhere.", "The crystals have begun to react or mix, and the values include that. These atoms have lost at least half of their shortest bonds to their own crystal, and are bonded to the other: 3 Cl of ZnCl₂ (from Zn to Cr).", "Alone, the slab of ZnCl₂ has rearranged, moving an atom of Cl by 3.2 Å. Its bare levels are that slab's, and the work is measured against it."]}, "run_times": ["structure search with the learned potential PET-MAD and D3 (168 atoms): 562 s on 16 vCPUs (AMD EPYC).", "r²SCAN+rVV10 potentials and edges of a bulk crystal in our DFT code (12 atoms): 7 s on 16 vCPUs (AMD EPYC).", "HSE06 band edges of a bulk crystal in our DFT code (12 atoms): 11 s on 16 vCPUs (AMD EPYC).", "r²SCAN+rVV10 relaxation of a slab in our DFT code, 7 runs (60 to 168 atoms): 28 to 879 s each on 16 vCPUs (AMD EPYC, Intel Xeon).", "r²SCAN+rVV10 single point of a slab in our DFT code, 7 runs (60 to 168 atoms): 27 to 405 s each on 16 vCPUs (AMD EPYC, Intel Xeon)."]}